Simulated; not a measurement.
{"series": "The 180° wall on (11-20), the armchair inversion boundary, in AlN, on its own relaxed lattice, with a defect at (0.333, 0.667, 0) and (0.333, 0.667, −0.5) of the non-polar parent's cell, in a supercell of 240 sites", "what_changes": "the defect", "about": "These values are gathered from the members' own records, and the series may have further members that aren't given here. A pair of members is compared in the methods that have both. The methods disagree on it if two put it in opposite orders, each by more than any stated margin, and it's otherwise too close to tell if one is within that margin. Signs are counted likewise. A percentage is null where the mean size is within the margin. Agreement between methods doesn't show that they're right.", "quantities": [{"quantity": "the defect's binding energy to the wall, in eV", "methods_and_checks": ["Plane-wave PAW DFT at 0 K in the DFT code. The structures are r²SCAN+rVV10's, and the other methods are single points on those, scaled to their own lattices. No measured binding energy was found. In cells of 1.5 to 2.25 times the area, those of 54 cases in wurtzites changed on average by 7% of their mean size (one more took another form), three in PbTiO₃ by 27% and nine in HfO₂ by 23%."], "members": [{"member": "Mg in place of Al paired with O in place of N, neutral", "r²SCAN+rVV10": 0.072, "r²SCAN": 0.067, "PBEsol": 0.08, "LDA": 0.082, "HSE06": 0.077}, {"member": "Sc in place of Al paired with O in place of N, with a charge of +1", "r²SCAN+rVV10": 0.07, "r²SCAN": 0.062, "PBEsol": 0.089, "LDA": 0.091, "HSE06": 0.084}, {"member": "Sc in place of Al paired with a vacancy of N, with a charge of +1", "r²SCAN+rVV10": 0.169, "r²SCAN": 0.157, "PBEsol": 0.199, "LDA": 0.209, "HSE06": 0.187}, {"member": "Si in place of Al paired with C in place of N, neutral", "r²SCAN+rVV10": 0.041, "r²SCAN": 0.041, "PBEsol": 0.039, "LDA": 0.041, "HSE06": 0.041}, {"member": "a vacancy of Al paired with O in place of N, with a charge of −2", "note": "Deep in A the defect shifted 1 of the rows beside it by over a third of a reversal. ", "r²SCAN+rVV10": 0.269, "r²SCAN": 0.249, "PBEsol": 0.27, "LDA": 0.284, "HSE06": 0.257}], "agreement": {"margin": 0.02, "all methods": {"on_each_member's_sign": {"agree": 5, "disagree": 0}, "on_each_pair's_order": {"agree": 9, "disagree": 0, "too_close_to_tell": 1}}, "r²SCAN against r²SCAN+rVV10": {"on_each_member's_sign": {"agree": 5, "disagree": 0}, "on_each_pair's_order": {"agree": 9, "disagree": 0, "too_close_to_tell": 1}, "mean_difference": -0.009, "mean_absolute_difference_as_percent_of_the_mean_size": 7.2, "mean_absolute_difference_in_changes_between_members_as_percent_of_their_mean_size": 8.5}, "PBEsol against r²SCAN+rVV10": {"on_each_member's_sign": {"agree": 5, "disagree": 0}, "on_each_pair's_order": {"agree": 9, "disagree": 0, "too_close_to_tell": 1}, "mean_difference": 0.0112, "mean_absolute_difference_as_percent_of_the_mean_size": 9.7, "mean_absolute_difference_in_changes_between_members_as_percent_of_their_mean_size": 14.8}, "LDA against r²SCAN+rVV10": {"on_each_member's_sign": {"agree": 5, "disagree": 0}, "on_each_pair's_order": {"agree": 9, "disagree": 0, "too_close_to_tell": 1}, "mean_difference": 0.0172, "mean_absolute_difference_as_percent_of_the_mean_size": 13.8, "mean_absolute_difference_in_changes_between_members_as_percent_of_their_mean_size": 16.4}, "HSE06 against r²SCAN+rVV10": {"on_each_member's_sign": {"agree": 5, "disagree": 0}, "on_each_pair's_order": {"agree": 9, "disagree": 0, "too_close_to_tell": 1}, "mean_difference": 0.005, "mean_absolute_difference_as_percent_of_the_mean_size": 7.9, "mean_absolute_difference_in_changes_between_members_as_percent_of_their_mean_size": 13.3}}}, {"quantity": "the barrier of the step through the defect, as the mean of its two directions, less the clean wall's, in eV", "methods_and_checks": ["Plane-wave PAW DFT at 0 K in the DFT code. The structures are r²SCAN+rVV10's, and the other methods are single points on those, scaled to their own lattices. These barriers are for a periodic cell, and none has been checked against a measurement. In AlN eight defects' effects on one changed by 100% of their mean size, on average, in a cell of twice the area. The wall was held flat, so that all the rows of atoms in one plane reverse together. A wall that moves row by row meets lower barriers."], "members": [{"member": "Mg in place of Al paired with O in place of N, neutral", "r²SCAN+rVV10": -0.276, "r²SCAN": -0.268, "PBEsol": -0.252, "LDA": -0.274, "HSE06": -0.26}, {"member": "Sc in place of Al paired with O in place of N, with a charge of +1", "r²SCAN+rVV10": -0.279, "r²SCAN": -0.267, "PBEsol": -0.28, "LDA": -0.291, "HSE06": -0.263}, {"member": "Sc in place of Al paired with a vacancy of N, with a charge of +1", "r²SCAN+rVV10": -0.376, "r²SCAN": -0.363, "PBEsol": -0.378, "LDA": -0.393, "HSE06": -0.357}, {"member": "Si in place of Al paired with C in place of N, neutral", "r²SCAN+rVV10": -0.32, "r²SCAN": -0.319, "PBEsol": -0.278, "LDA": -0.297, "HSE06": -0.303}, {"member": "a vacancy of Al paired with O in place of N, with a charge of −2", "note": "Deep in A the defect shifted 1 of the rows beside it by over a third of a reversal. ", "r²SCAN+rVV10": -0.966, "r²SCAN": -0.948, "PBEsol": -0.885, "LDA": -0.938, "HSE06": -0.929}], "agreement": {"margin": 0.02, "all methods": {"on_each_member's_sign": {"agree": 5, "disagree": 0}, "on_each_pair's_order": {"agree": 8, "disagree": 0, "too_close_to_tell": 2}}, "r²SCAN against r²SCAN+rVV10": {"on_each_member's_sign": {"agree": 5, "disagree": 0}, "on_each_pair's_order": {"agree": 9, "disagree": 0, "too_close_to_tell": 1}, "mean_difference": 0.0104, "mean_absolute_difference_as_percent_of_the_mean_size": 2.3, "mean_absolute_difference_in_changes_between_members_as_percent_of_their_mean_size": 2.6}, "PBEsol against r²SCAN+rVV10": {"on_each_member's_sign": {"agree": 5, "disagree": 0}, "on_each_pair's_order": {"agree": 8, "disagree": 0, "too_close_to_tell": 2}, "mean_difference": 0.0288, "mean_absolute_difference_as_percent_of_the_mean_size": 6.8, "mean_absolute_difference_in_changes_between_members_as_percent_of_their_mean_size": 14.2}, "LDA against r²SCAN+rVV10": {"on_each_member's_sign": {"agree": 5, "disagree": 0}, "on_each_pair's_order": {"agree": 8, "disagree": 0, "too_close_to_tell": 2}, "mean_difference": 0.0048, "mean_absolute_difference_as_percent_of_the_mean_size": 3.7, "mean_absolute_difference_in_changes_between_members_as_percent_of_their_mean_size": 8.5}, "HSE06 against r²SCAN+rVV10": {"on_each_member's_sign": {"agree": 5, "disagree": 0}, "on_each_pair's_order": {"agree": 9, "disagree": 0, "too_close_to_tell": 1}, "mean_difference": 0.021, "mean_absolute_difference_as_percent_of_the_mean_size": 4.7, "mean_absolute_difference_in_changes_between_members_as_percent_of_their_mean_size": 3.0}}}, {"quantity": "the highest climb to pass the defect, in the harder direction, less the clean wall's barrier, in eV", "methods_and_checks": ["Plane-wave PAW DFT at 0 K in the DFT code. The structures are r²SCAN+rVV10's, and the other methods are single points on those, scaled to their own lattices. These barriers are for a periodic cell, and none has been checked against a measurement. In AlN eight defects' effects on one changed by 100% of their mean size, on average, in a cell of twice the area. The wall was held flat, so that all the rows of atoms in one plane reverse together. A wall that moves row by row meets lower barriers."], "members": [{"member": "Mg in place of Al paired with O in place of N, neutral", "r²SCAN+rVV10": 0.587, "r²SCAN": 0.58, "PBEsol": 0.56, "LDA": 0.575, "HSE06": 0.594}, {"member": "Sc in place of Al paired with O in place of N, with a charge of +1", "r²SCAN+rVV10": 0.375, "r²SCAN": 0.363, "PBEsol": 0.361, "LDA": 0.374, "HSE06": 0.38}, {"member": "Sc in place of Al paired with a vacancy of N, with a charge of +1", "r²SCAN+rVV10": 0.429, "r²SCAN": 0.409, "PBEsol": 0.414, "LDA": 0.439, "HSE06": 0.425}, {"member": "Si in place of Al paired with C in place of N, neutral", "r²SCAN+rVV10": 0.798, "r²SCAN": 0.798, "PBEsol": 0.74, "LDA": 0.756, "HSE06": 0.783}, {"member": "a vacancy of Al paired with O in place of N, with a charge of −2", "note": "Deep in A the defect shifted 1 of the rows beside it by over a third of a reversal. ", "r²SCAN+rVV10": 1.139, "r²SCAN": 1.09, "PBEsol": 1.108, "LDA": 1.15, "HSE06": 1.102}], "agreement": {"margin": 0.02, "all methods": {"on_each_member's_sign": {"agree": 5, "disagree": 0}, "on_each_pair's_order": {"agree": 10, "disagree": 0}}, "r²SCAN against r²SCAN+rVV10": {"on_each_member's_sign": {"agree": 5, "disagree": 0}, "on_each_pair's_order": {"agree": 10, "disagree": 0}, "mean_difference": -0.0176, "mean_absolute_difference_as_percent_of_the_mean_size": 2.6, "mean_absolute_difference_in_changes_between_members_as_percent_of_their_mean_size": 5.9}, "PBEsol against r²SCAN+rVV10": {"on_each_member's_sign": {"agree": 5, "disagree": 0}, "on_each_pair's_order": {"agree": 10, "disagree": 0}, "mean_difference": -0.029, "mean_absolute_difference_as_percent_of_the_mean_size": 4.4, "mean_absolute_difference_in_changes_between_members_as_percent_of_their_mean_size": 5.5}, "LDA against r²SCAN+rVV10": {"on_each_member's_sign": {"agree": 5, "disagree": 0}, "on_each_pair's_order": {"agree": 10, "disagree": 0}, "mean_difference": -0.0068, "mean_absolute_difference_as_percent_of_the_mean_size": 2.3, "mean_absolute_difference_in_changes_between_members_as_percent_of_their_mean_size": 6.7}, "HSE06 against r²SCAN+rVV10": {"on_each_member's_sign": {"agree": 5, "disagree": 0}, "on_each_pair's_order": {"agree": 10, "disagree": 0}, "mean_difference": -0.0088, "mean_absolute_difference_as_percent_of_the_mean_size": 2.0, "mean_absolute_difference_in_changes_between_members_as_percent_of_their_mean_size": 5.7}}}]}